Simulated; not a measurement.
{"film": "amorphous Ga–Zn oxide (Ga:Zn = 2:1)", "defect": "an oxygen vacancy", "series": "Oxygen vacancies in amorphous Ga–Zn oxide (Ga:Zn = 2:1), from site to site", "method": "Plane-wave PAW DFT in our DFT code, at the one k-point (¼, ¼, ¼) and at the film's own fixed lattice. r²SCAN found the structures, with the middle of a smooth cutoff at 330 eV in the searches and then at 540 eV. HSE06, DD-PBE0 and HISS are single points at those structures, at 510 eV. DD-PBE0 has 1/ε∞ = 0.313 of exact exchange, by the film's calculated ε∞, and HISS is a double range-separated hybrid. An even number of electrons was relaxed without spin, and then tested for a lower magnetic state in r²SCAN, but in the hybrids only at saddles with a narrow gap. \"HSE06, relaxed\" is no single point, but has each structure converged again in HSE06. At each charge DFT relaxed starting structures about the site, and for a full shell that stayed there a learned potential proposed more. The lowest form at the site was taken, which needn't be the lowest in the cell. Where hops were searched, it then settled, step by step, into any lower minimum that it reaches with its electrons kept, either over less than 0.2 eV or, if that minimum is no hop away, by a way no higher than its lowest hop. Values are for the settled form unless they say otherwise. A vacancy lies at that O site of the perfect film which is left over when all O are matched to those by the least movement, so it can move while trapped electrons stay on some of the same metals. An ionised one often settles at another site, and its main level then includes that move. Annealing, which wasn't done, would let an ionised one find lower sites and the glass close up further about it, and so raise its levels. A hop moves an O or H by over 1.5 Å to another site, or changes what an H is bonded to. It keeps any trapped electrons at every minimum and saddle on its way, and in r²SCAN has a barrier back of at least 0.15 eV. Its barrier is r²SCAN's highest saddle over the start, with no zero-point energy or correction for images. Where it has several, those within 0.1 eV of that one were tested too, and some lower ones, as where its prefactor is large. Its rate adds the waiting time over any of them that lengthens the wait by a quarter or more in some method. An untested one may still be the slowest. A rate is along that one way, and counts no time in any minimum but the start. A hop's end may fall further. A single hop may be undone, so these aren't the activation energies of diffusion. Climbing-image nudged elastic bands (NEBs) ran towards the likeliest neighbouring minima. A saddle was sought at each hump, and any that converged was relaxed down both sides, until saddles, or NEBs with no hump, joined the two ends, or a few rounds had run. The lowest hops found are given, with each sort of end in turn. Rates are from harmonic transition-state theory with quantum modes and no thermal expansion, times Skodje and Truhlar's tunnelling factor for a parabolic barrier. A prefactor is one saddle's rate divided by exp(−barrier/kT), so it includes the zero-point energy, which the barrier leaves out. Every method's rate has r²SCAN's prefactor, in which any other mode within 15 cm⁻¹ of zero counts as 15. The modes are the whole cell's, at the lower cutoff. Structures and charges are r²SCAN's. In, Ga and Zn count as bonded to O within 2.65, 2.35 and 2.5 Å, and to H within 2.45, 2.2 and 2.25. A bond to O is broken or made if it passes that by 0.15 Å on both sides. Coordinates are in Å from the O, the vacant site, the H or the middle of two H.", "film's_making": "The film is modelled by 8 cubic, periodic and stoichiometric cells of 168 atoms, with no surface and no hydrogen of their own. A learned potential cooled each from a melt, at 10 K/ps from 1,900 to 700 K, at no pressure. r²SCAN relaxed the cells to zero pressure, though a cube keeps a shear stress of about 1 GPa, and aged them: it put a vacancy (neutral, and +2) or a proton at each O, or a hydride beside each metal atom, relaxed, undid that and relaxed again, and kept any form that was over 0.04 eV lower with no O–O or metal–metal bond. A wider search can still find lower ones. A sputtered or ALD film isn't made so, and its structure may differ.", "known_errors": "At 34 sites r²SCAN's search was repeated with twice the effort and another seed. Of their 50 lowest barriers, 37 stayed within 0.05 eV. The rest moved by a median of 24%, and three several-fold, mostly as the defect began in another form. At the full cutoff and with opposite finite differences, 12 hops' r²SCAN prefactors moved by 0.08 of a decade (root mean square; 20%), but the harmonic approximation itself wasn't tested. Converged again in cells eight times as large, in r²SCAN at the lower cutoff, 61 barriers moved by 0.10 eV (root mean square; 12% of their mean), and most where the defect rearranges the film widely. Nine more had saddles whose filled level lay over r²SCAN's conduction edge or within 0.3 eV of it, and at least four of those ionised. Even with their electrons kept at the defect, the nine fell by 25% on average (17% in HSE06 at those structures), and two by over 75%. At the same structures, 31 r²SCAN barriers differed in VASP by 0.05 eV (root mean square; 6%). Against the RPA at the same structures, 36 barriers of defects with H were on average 12% lower in r²SCAN, and 7 to 8% in HSE06 and DD-PBE0, while HISS's scattered by 12%. For 24 of bare vacancies, the root mean square difference was 5% in HSE06 and DD-PBE0, 10% in r²SCAN and 14% in HISS. ", "lab_check": "We found no measured barrier or rate that is known to be this defect's, so these values are unchecked. Models of films' anneals and transistors' drift that were built on like calculations have missed their tests against measurements.", "cell": {"atoms": "Ga48 Zn24 O96", "side_Å": 12.9, "film's_density_g/cm³": 5.08}, "site": "cell 7, site 140 (Ga3), an O that was chosen at random, apart from its cell's others", "charges": [{"charge": "+2", "start": {"vacant_O_site_in_the_perfect_film": {"its_metals_(and_how_many_O_each_has)": "Ga at 1.86 Å (4 O), Ga at 1.88 Å (4 O), Ga at 1.89 Å (4 O)", "Bader_charge_e": -1.34, "electron's_potential_energy_over_the_mean_at_O_eV": -0.6}}, "search": "12 relaxations at neighbouring places, 26 NEBs and 18 saddles", "hops": [{"hop": "the vacancy moves", "saddles_on_the_way": 1, "at_the_highest": "a rearrangement on the way", "film's_change": {"furthest_move": "O by 3.10 Å", "move_over_0.5_Å": "10 O, 2 Ga and 2 Zn", "bonds_broken": "3 Ga–O and 2 Zn–O", "bonds_made": "5 Ga–O and 3 Zn–O"}, "saddle": {"its_unstable_mode_moves_most": "O", "moving_O's_metals": "Ga at 1.76 Å (4 O), Ga at 1.83 Å (4 O)", "atoms_within_3.5_Å_of_the_moving_O_xyz": "O 0.00 0.00 0.00; Ga 0.24 -1.53 0.84; Ga -0.29 0.13 -1.80; Ga 1.95 1.52 -0.28; O 1.05 1.37 -1.92; O -1.40 2.32 -0.15; Zn -2.36 1.11 1.08; O -0.21 -2.82 -0.49; O -0.86 1.59 2.31; O 2.80 0.61 1.07; Ga -0.28 2.92 1.14; O -0.77 -2.04 2.29; O 0.24 -1.26 -2.89; O 1.80 -1.81 1.97; O -3.31 -0.04 -0.17; O -1.93 0.51 -2.75; O 1.44 3.04 0.70", "imaginary_wavenumber_cm⁻¹": 61}, "end": {"metals_about_the_emptied_site": "Ga2Zn"}, "end_over_the_start_eV": {"r²SCAN": -0.65, "HSE06": -0.67, "DD-PBE0": -0.68, "HISS": -0.64, "HSE06, relaxed": -0.66}, "barrier_eV": {"r²SCAN": 0.73, "HSE06": 0.69, "DD-PBE0": 0.68, "HISS": 0.65, "HSE06, relaxed": 0.69}, "barrier's_range_across_methods": {"eV": 0.08, "percent_of_their_mean": 12}, "zero-point_change_eV": 0.0, "rates": {"100 °C": {"prefactor_THz": 14.0, "log10_of_the_rate_per_second": {"r²SCAN": 3.3, "HSE06": 3.8, "DD-PBE0": 4.0, "HISS": 4.3, "HSE06, relaxed": 3.8}, "range_in_decades": 1.1}, "250 °C": {"prefactor_THz": 16.0, "log10_of_the_rate_per_second": {"r²SCAN": 6.1, "HSE06": 6.5, "DD-PBE0": 6.7, "HISS": 6.9, "HSE06, relaxed": 6.5}, "range_in_decades": 0.8}, "400 °C": {"prefactor_THz": 16.0, "log10_of_the_rate_per_second": {"r²SCAN": 7.7, "HSE06": 8.0, "DD-PBE0": 8.1, "HISS": 8.3, "HSE06, relaxed": 8.0}, "range_in_decades": 0.6}}}, {"hop": "the vacancy moves", "saddles_on_the_way": 2, "at_the_highest": "a rearrangement on the way", "film's_change": {"furthest_move": "O by 1.80 Å", "move_over_0.5_Å": "2 O, 1 Ga and 1 Zn", "bonds_broken": "2 Ga–O and 1 Zn–O", "bonds_made": "1 Ga–O and 1 Zn–O"}, "saddle": {"its_unstable_mode_moves_most": "Ga", "moving_O's_metals": "Zn at 1.89 Å (3 O), Zn at 1.98 Å (4 O), Zn at 2.07 Å (5 O), Zn at 2.26 Å (4 O)", "atoms_within_3.5_Å_of_the_moving_O_xyz": "O 0.00 0.00 0.00; Zn -1.38 0.75 1.07; Zn 1.87 0.50 0.42; Zn 0.71 -1.20 -1.53; Zn -0.30 -1.84 1.26; Ga -0.29 1.60 -2.13; O -1.12 -1.54 -2.10; O 2.13 -0.77 1.86; O 1.03 -2.74 0.29; O 0.94 0.47 -2.75; O 1.60 2.41 0.62; O -1.99 2.37 0.36; O -2.18 -2.23 0.40; Zn -2.79 -1.01 -1.21; O -2.73 0.10 2.17; O 3.41 0.36 -0.68", "imaginary_wavenumber_cm⁻¹": 138}, "end": {"metals_about_the_emptied_site": "Ga2Zn2"}, "end_over_the_start_eV": {"r²SCAN": 0.5, "HSE06": 0.51, "DD-PBE0": 0.59, "HISS": 0.64, "HSE06, relaxed": 0.51}, "barrier_eV": {"r²SCAN": 0.88, "HSE06": 0.96, "DD-PBE0": 1.01, "HISS": 1.09, "HSE06, relaxed": 0.96}, "barrier's_range_across_methods": {"eV": 0.21, "percent_of_their_mean": 21}, "zero-point_change_eV": -0.06, "rates": {"100 °C": {"prefactor_THz": 120.0, "log10_of_the_rate_per_second": {"r²SCAN": 2.2, "HSE06": 1.1, "DD-PBE0": 0.4, "HISS": -0.6, "HSE06, relaxed": 1.1}, "range_in_decades": 2.8}, "250 °C": {"prefactor_THz": 96.0, "log10_of_the_rate_per_second": {"r²SCAN": 5.5, "HSE06": 4.8, "DD-PBE0": 4.3, "HISS": 3.5, "HSE06, relaxed": 4.7}, "range_in_decades": 2.0}, "400 °C": {"prefactor_THz": 89.0, "log10_of_the_rate_per_second": {"r²SCAN": 7.4, "HSE06": 6.8, "DD-PBE0": 6.4, "HISS": 5.8, "HSE06, relaxed": 6.7}, "range_in_decades": 1.6}}}, {"hop": "the vacancy moves", "saddles_on_the_way": 2, "film's_change": {"furthest_move": "O by 2.31 Å", "move_over_0.5_Å": "7 O, 2 Ga and 3 Zn", "bonds_broken": "4 Ga–O and 4 Zn–O", "bonds_made": "3 Ga–O and 4 Zn–O"}, "saddle": {"its_unstable_mode_moves_most": "O", "moving_O's_metals": "Ga at 1.82 Å (5 O), Zn at 1.84 Å (4 O), Zn at 1.95 Å (4 O)", "atoms_within_3.5_Å_of_the_moving_O_xyz": "O 0.00 0.00 0.00; Ga -0.27 1.77 -0.30; Zn 0.05 -1.62 -0.87; Zn 1.13 0.09 1.59; O 0.56 1.92 1.48; O -1.65 1.29 -1.61; O 0.80 1.59 -2.31; O -0.10 -0.53 2.98; O -1.90 -2.31 -0.72; Ga -0.59 0.58 -3.00; O 1.78 -2.36 -1.12; O 2.80 -0.83 1.32; O -0.37 -1.25 -2.96; O 0.59 -2.93 1.43; Zn -3.33 -0.96 -0.36", "imaginary_wavenumber_cm⁻¹": 92}, "end": {"metals_about_the_emptied_site": "GaZn2"}, "end_over_the_start_eV": {"r²SCAN": -1.08, "HSE06": -1.09, "DD-PBE0": -1.12, "HISS": -1.22, "HSE06, relaxed": -1.09}, "barrier_eV": {"r²SCAN": 0.97, "HSE06": 0.96, "DD-PBE0": 0.95, "HISS": 0.95, "HSE06, relaxed": 0.96}, "barrier's_range_across_methods": {"eV": 0.02, "percent_of_their_mean": 2}, "zero-point_change_eV": 0.01, "other_saddles_that_slow_it": [{"over_r²SCAN's_highest_eV": {"r²SCAN": -0.09, "HSE06": 0.0, "DD-PBE0": 0.06, "HISS": 0.14}, "imaginary_wavenumber_cm⁻¹": 138, "zero-point_change_eV": -0.06, "prefactor_THz": {"100 °C": 120.0, "250 °C": 96.0, "400 °C": 89.0}}], "rates": {"100 °C": {"prefactor_THz": 11.0, "log10_of_the_rate_per_second": {"r²SCAN": 0.0, "HSE06": 0.0, "DD-PBE0": 0.0, "HISS": -0.7, "HSE06, relaxed": 0.0}, "range_in_decades": 0.7}, "250 °C": {"prefactor_THz": 13.0, "log10_of_the_rate_per_second": {"r²SCAN": 3.8, "HSE06": 3.8, "DD-PBE0": 3.7, "HISS": 3.4, "HSE06, relaxed": 3.8}, "range_in_decades": 0.4}, "400 °C": {"prefactor_THz": 13.0, "log10_of_the_rate_per_second": {"r²SCAN": 5.9, "HSE06": 5.9, "DD-PBE0": 5.8, "HISS": 5.6, "HSE06, relaxed": 5.9}, "range_in_decades": 0.3}}, "notes": ["Its rates count the other saddle given too, while the barrier and the prefactor beside them are those of r²SCAN's highest alone. A height over it is from single points at both saddles, as the search left them, with spin tested only at a narrow gap. Relaxed HSE06 takes HSE06's."]}]}, {"charge": "0", "start": {"vacant_O_site_in_the_perfect_film": {"its_metals_(and_how_many_O_each_has)": "Ga at 1.86 Å (4 O), Ga at 1.88 Å (4 O), Ga at 1.89 Å (4 O)", "Bader_charge_e": -1.34, "electron's_potential_energy_over_the_mean_at_O_eV": -0.6}, "trapped_electrons": {"in_a_bond_whose_level_is_mixed_with_r²SCAN's_highest_valence_state,_or_lies_under_it": "Ga with 3 O (and gains 0.51 e), Ga with 3 O (and gains 0.73 e)", "closest_of_those_metals": "Ga–Ga at 2.64 Å, against 3.47 in the perfect film"}}, "search": "13 relaxations at neighbouring places, 38 NEBs and 48 saddles", "ionising": "It can give electrons to the conduction band. In r²SCAN the lowest such way found has its top 1.10 eV over the start. That is only an upper bound, and has no rate, since the band lies well over its true edge at this k-point. That way is lower than any hop that was found at this charge, so in r²SCAN it would probably ionise first.", "hops": [{"hop": "the vacancy moves", "saddles_on_the_way": 1, "film's_change": {"furthest_move": "O by 2.59 Å", "move_over_0.5_Å": "5 O, 1 Zn and 2 Ga", "bonds_broken": "4 Ga–O and 4 Zn–O", "bonds_made": "3 Ga–O and 2 Zn–O"}, "saddle": {"its_unstable_mode_moves_most": "O", "moving_O's_metals": "Ga at 1.85 Å (4 O), Ga at 1.91 Å (4 O), Ga at 2.25 Å (4 O)", "atoms_within_3.5_Å_of_the_moving_O_xyz": "O 0.00 0.00 0.00; Ga 1.38 -0.45 1.15; Ga -1.47 -0.66 -1.02; Ga 0.96 0.77 -1.89; O -2.57 0.10 0.37; Ga -1.63 0.37 2.06; O 1.77 1.35 1.47; O 2.53 -1.65 0.36; O -1.48 -2.49 -1.00; O 2.80 0.54 -1.29; Zn 0.34 2.71 1.80; O 0.75 2.62 -2.05; O -1.59 2.24 2.14", "imaginary_wavenumber_cm⁻¹": 320}, "end": {"trapped_electrons": {"of_the_highest_filled_level": "Ga with 3 O has 25% (and gains 0.76 e), Ga with 4 O has 15% (and gains 0.44 e)", "closest_of_those_metals": "Ga–Ga at 2.53 Å, against 3.21 in the perfect film"}, "metals_about_the_emptied_site": "Ga2Zn2"}, "end_over_the_start_eV": {"r²SCAN": -0.16, "HSE06": -0.19, "DD-PBE0": -0.19, "HISS": -0.28, "HSE06, relaxed": -0.19}, "barrier_eV": {"r²SCAN": 2.21, "HSE06": 2.46, "DD-PBE0": 2.7, "HISS": 2.9, "HSE06, relaxed": 2.45}, "barrier's_range_across_methods": {"eV": 0.69, "percent_of_their_mean": 27}, "zero-point_change_eV": -0.07, "rates": {"100 °C": {"prefactor_THz": 2900.0, "log10_of_the_rate_per_second": {"DD-PBE0": -20.9, "HISS": -23.7, "HSE06, relaxed": -17.7}, "range_in_decades": 6.1}, "250 °C": {"prefactor_THz": 2500.0, "log10_of_the_rate_per_second": {"DD-PBE0": -10.6, "HISS": -12.5, "HSE06, relaxed": -8.2}, "range_in_decades": 4.3}, "400 °C": {"prefactor_THz": 2300.0, "log10_of_the_rate_per_second": {"DD-PBE0": -4.8, "HISS": -6.4, "HSE06, relaxed": -3.0}, "range_in_decades": 3.4}}, "notes": ["At the saddle, in r²SCAN and HSE06, the highest filled level lies over the conduction edge or within 0.3 eV of it, so in a larger cell the band may take its electrons.", "Its prefactor is unusually large, as the modes are much softer at the saddle. The harmonic rate may be too high."]}]}], "note_on_the_runs": "A run of rough relaxations has up to four, with the time of all and the steps of the longest.", "run_times": ["rough r²SCAN relaxations of a search, in our DFT code, 7 runs (167 atoms): 79 to 1,446 s each on 4 vCPUs (AMD EPYC, Intel Xeon).", "rough r²SCAN bands, with their saddles and descents, in our DFT code, 58 runs (167 atoms): 218 to 6,961 s each on 4 vCPUs (AMD EPYC, Intel Xeon).", "rough r²SCAN bands, with their saddles and descents, in our DFT code, 6 runs (167 atoms): 358 to 1,518 s each on 8 vCPUs (AMD EPYC, Intel Xeon).", "r²SCAN saddle search and single point, in our DFT code, 5 runs (167 atoms): 385 to 620 s each on 8 vCPUs (AMD EPYC 9755).", "single points in HSE06, DD-PBE0, HISS, with the search for lower states, in our DFT code, 8 runs (167 atoms): 36 to 109 s each on one H100.", "HSE06 saddle search and single point, in our DFT code, 4 runs (167 atoms): 28 to 35 s each on one H100.", "r²SCAN relaxation and single point, in our DFT code, 4 runs (167 atoms): 265 to 364 s each on 8 vCPUs (AMD EPYC 9755).", "HSE06 relaxation and single point, in our DFT code, 4 runs (167 atoms): 20 to 25 s each on one H100.", "the whole cell's rough r²SCAN force constants, by finite differences, in our DFT code, 7 runs (167 atoms): 156 to 179 s each on one H100.", "single points in r²SCAN, HSE06, DD-PBE0, HISS, with the search for lower states, in our DFT code, 3 runs (167 atoms): 38 s each on one H100."]}